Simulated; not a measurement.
{"material": "R-3m NaHF₂(01-12) on P2₁3 RuSi(100)", "family": "junctions of semiconductors and insulators", "design": {"substrate": "RuSi", "film": "NaHF2", "fit": 1}, "method": "One abrupt interface between two stoichiometric slabs in vacuum, at 0 K, with the film strained to the substrate. Indices are on the axes of each space group's standard setting. Each crystal was relaxed beforehand in r²SCAN+rVV10 in VASP. The learned potential PET-MAD ranked its faces and endings, and with D3 chose the arrangement, and but for magnetic metals and some other magnets set the film's thinning and inner displacements and each slab's far face, which DFT holds as they are. r²SCAN+rVV10 in our DFT code (PAW, 480 eV, dipole correction) relaxed up to 6 Å on each side of the interface, and the same atoms of each slab alone, for up to three pairs of endings. The values are those of the pair with the highest work of separation less the cost of its two cuts, which is the potential's less what the bare slabs gain in DFT. Band edges are those of the unstrained bulk crystals in HSE06, plus any spin–orbit shift from r²SCAN in VASP, lined up by the atoms' potentials in each slab's middle, and followed to the interface along any field there.", "check_against_measurements": {"summary": "The valence offsets were compared with published measurements on 103 pairs, whatever face was measured, and the conduction offsets on 40, many of them derived from measured gaps. They were 0.91 and 0.93 eV off (root mean square). Half of the valence offsets were within 0.38 eV, but 19 missed by over 1 eV, and the worst by 3.9 eV. Sorted afterwards, those with a face that is said to be made neutral by a partly filled plane, or with a warning of a field, did no better than predicting no change, and those with a gap of over 6 eV were about 1.2 eV off. The work and the dipole are unchecked. About a fifth of the library was added after this comparison: most of its magnets, ordered alloys and semimetals, every crystal of over 24 atoms, and those with Pr, Nd or a noble gas.", "properties": {"valence offset": {"bar": "missed, with a mean error in a change of 0.92 eV, against a bar of 0.35 and 1.76 for predicting no change", "least_change_taken_as_resolved": "0.95 eV"}, "conduction offset": {"bar": "missed, with a mean error in a change of 0.70 eV, against a bar of 0.35 and 1.42 for predicting no change", "least_change_taken_as_resolved": "0.95 eV"}}}, "known_limit": "Our DFT code often warns that a k-mesh, which is shifted off Γ, lacks the crystal's symmetry. For 107 bulk crystals with that warning, the HSE06 gaps were within 0.1 eV of VASP's. Its effect on the slabs is untested.", "warnings": ["Nothing tests how far the two crystals would react in time, or whether this interface could be grown. Other faces, endings or oxygen contents can give very different values."], "caution": "Some of these results are doubtful; see the notes after them.", "substrate": {"formula": "RuSi", "space_group": "P2_13", "lattice_lengths_A": [4.701, 4.701, 4.701], "face": "(100)", "cells_in_the_ending": 1, "outer_planes_before_relaxing": "RuSi, RuSi at 1.1 Å, RuSi at 2.4 Å", "on_the_relaxed_bare_face": "each element's outermost atom lies at a depth of 0.0 Å for Ru and 0.1 Å for Si", "hse06_gap_eV": 0.7, "r2scan_rvv10_gap_without_spin_orbit_coupling_eV": 0.3, "spin_orbit_coupling_included": true, "bare_ionisation_energy_eV": 4.98, "bare_electron_affinity_eV": 4.28}, "film": {"formula": "NaHF2", "space_group": "R-3m", "lattice_lengths_A": [3.359, 3.359, 13.72], "face": "(01-12)", "cells_in_the_ending": 1, "outer_planes_before_relaxing": "F, NaH at 0.4 Å, F at 0.9 Å, F at 2.7 Å", "on_the_relaxed_bare_face": "each element's outermost atom lies at a depth of 0.0 Å for F, 0.4 Å for H and 0.5 Å for Na", "note": "The lattice lengths are the unstrained crystal's, and the bare levels the strained film's.", "hse06_gap_eV": 9.41, "r2scan_rvv10_gap_without_spin_orbit_coupling_eV": 7.84, "spin_orbit_coupling_included": false, "bare_ionisation_energy_eV": 9.87, "bare_electron_affinity_eV": 0.46}, "fit": "4 cells of NaHF₂(01-12) on 3 of RuSi(100), with [2-1-10] along [011], in 66.3 Å² and 232 atoms; the film is strained by +0.4% and −1.0% in the plane and +1.2% along its normal", "values": {"valence_offset_eV": -5.89, "conduction_offset_eV": 2.83, "work_of_separation_J_per_m2": 0.51, "shortest_distance_across_A": 2.27, "interface_dipole_eV": -0.99, "alignment": "straddling (type I), with the lower conduction edge in RuSi and the higher valence edge in RuSi"}, "standard_errors": {}, "definitions": {"valence_offset_eV": "The film's valence edge less the substrate's.", "conduction_offset_eV": "The film's conduction edge less the substrate's.", "work_of_separation_J_per_m2": "The energy to part the interface into two relaxed slabs, with the film still strained.", "shortest_distance_across_A": "The shortest distance between an atom of the substrate and one of the film.", "interface_dipole_eV": "How far joining raises the film's levels against the substrate's, from where a common vacuum level puts them."}, "search": ["the learned potential PET-MAD, with D3's dispersion, relaxed 32 placings, and has a work of separation of 0.64 J/m² for this one", "RuSi ends, before relaxing and in one cell of its face, in RuSi, RuSi at 1.1 Å, RuSi at 2.4 Å", "NaHF₂ ends, before relaxing and in one cell of its face, in F, NaH at 0.4 Å, F at 0.9 Å, F at 2.7 Å"], "other_endings": [], "bonding": "shortest distance across 2.27 Å (F–Ru, the film's atom first); contacts within 1.17 times their covalent radii and 0.7 Å of both atoms' shortest: F–Ru 4.5 per nm² at 2.27–2.36 Å, Na–Si 3.0 per nm² at 3.12–3.17 Å, Na–Ru 1.5 per nm² at 3.59 Å", "structure": {"cell_A": [[4.701, 4.701, 0.0], [-9.402, 4.701, 0.0], [0.0, 0.0, 56.0]], "symbols": "Ru Si Si Ru Ru Si Si Ru Ru Si Si Ru Ru Si Si Ru Ru Si Si Ru Ru Si Si Ru Ru Si Si Ru Ru Si Si Ru Ru Si Si Ru Ru Si Si Ru Ru Si Si Ru Ru Si Si Ru Ru Si Si Ru Ru Si Si Ru Ru Si Si Ru Ru Si Si Ru Ru Si Si Ru Ru Si Si Ru Ru Si Si Ru Ru Si Si Ru Ru Si Si Ru Ru Si Si Ru Ru Si Si Ru Ru Si Si Ru Ru Si Si Ru Ru Si Si Ru Ru Si Si Ru Ru Si Si Ru Ru Si Si Ru Ru Si Si Ru F Na H F F Na H F F Na H F F Na H F F Na H F F Na H F F Na H F F Na H F F Na H F F Na H F F Na H F F Na H F F Na H F F Na H F F Na H F F Na H F F Na H F F Na H F F Na H F F Na H F F Na H F F Na H F F Na H F F Na H F F Na H F F Na H F F Na H F F Na H F", "substrate_atoms": 120, "positions_from_the_learned_potential_A": [[-4.21, 6.71, 7.36], [-1.82, 7.5, 7.39], [-4.28, 9.04, 8.08], [-1.85, 5.18, 8.24], [-2.86, 7.62, 9.57], [-0.42, 6.64, 9.58], [-2.75, 5.13, 10.45], [-5.25, 4.15, 10.59], [-4.15, 6.49, 11.81], [-1.93, 7.47, 11.96], [-4.29, 8.99, 12.78], [-1.79, 5.27, 12.94], [-2.92, 7.62, 14.16], [-0.41, 6.64, 14.31], [-2.76, 5.11, 15.13], [-5.27, 4.14, 15.29], [-4.14, 6.49, 16.51], [-1.94, 7.46, 16.66], [-4.29, 8.99, 17.48], [-1.79, 5.27, 17.64], [-2.92, 7.62, 18.86], [-0.41, 6.64, 19.01], [-2.76, 5.11, 19.83], [-5.27, 4.14, 19.99], [-4.14, 6.49, 21.21], [-1.94, 7.46, 21.36], [-4.29, 8.99, 22.19], [-1.79, 5.27, 22.34], [-2.92, 7.62, 23.56], [-0.41, 6.64, 23.71], [-2.77, 5.11, 24.53], [-5.25, 4.14, 24.68], [-4.16, 6.49, 25.89], [-1.97, 7.5, 26.01], [-4.32, 9.01, 26.96], [-1.85, 5.29, 26.9], [-2.86, 7.56, 28.22], [-0.41, 6.68, 28.4], [-2.94, 5.22, 29.03], [-5.23, 4.36, 29.17], [0.49, 2.01, 7.36], [-6.52, 7.5, 7.39], [0.42, 4.34, 8.08], [-6.55, 5.18, 8.24], [1.84, 2.91, 9.57], [-5.13, 6.64, 9.58], [-7.45, 5.13, 10.45], [-5.25, 8.85, 10.59], [0.55, 1.79, 11.81], [-6.64, 7.47, 11.96], [0.41, 4.29, 12.78], [-6.49, 5.27, 12.94], [1.79, 2.92, 14.16], [-5.11, 6.64, 14.31], [-7.46, 5.11, 15.13], [4.14, 4.14, 15.29], [0.56, 1.79, 16.51], [2.76, 2.76, 16.66], [0.41, 4.29, 17.48], [-6.49, 5.27, 17.64], [1.79, 2.92, 18.86], [-5.11, 6.64, 19.01], [-7.46, 5.11, 19.83], [4.14, 4.14, 19.99], [0.56, 1.79, 21.21], [2.76, 2.76, 21.36], [0.41, 4.29, 22.19], [-6.49, 5.27, 22.34], [1.79, 2.92, 23.56], [-5.11, 6.64, 23.71], [-7.48, 5.12, 24.53], [-5.25, 8.85, 24.69], [0.55, 1.79, 25.9], [2.73, 2.81, 26.04], [0.37, 4.29, 26.96], [-6.54, 5.29, 26.9], [1.84, 2.86, 28.25], [-5.13, 6.67, 28.4], [-7.59, 5.21, 29.07], [4.2, 4.35, 29.21], [0.49, 6.71, 7.36], [-1.82, 2.8, 7.39], [-4.28, 4.34, 8.08], [2.85, 5.18, 8.24], [-2.86, 2.91, 9.57], [-0.42, 1.94, 9.58], [1.95, 5.13, 10.45], [-0.55, 4.15, 10.59], [0.55, 6.49, 11.81], [-1.93, 2.77, 11.96], [-4.29, 4.29, 12.78], [2.92, 5.27, 12.94], [-2.92, 2.92, 14.16], [-0.41, 1.94, 14.31], [1.94, 5.11, 15.13], [-0.56, 4.14, 15.29], [0.56, 6.49, 16.51], [-1.94, 2.76, 16.66], [-4.29, 4.29, 17.48], [2.92, 5.27, 17.64], [-2.92, 2.92, 18.86], [-0.41, 1.94, 19.01], [1.94, 5.11, 19.83], [-0.56, 4.14, 19.99], [0.56, 6.49, 21.21], [-1.94, 2.76, 21.36], [-4.29, 4.29, 22.19], [2.92, 5.27, 22.34], [-2.92, 2.92, 23.56], [-0.41, 1.94, 23.71], [1.93, 5.11, 24.53], [-0.54, 4.14, 24.69], [0.55, 6.49, 25.9], [-1.96, 2.79, 26.03], [-4.32, 4.28, 26.93], [2.88, 5.29, 26.95], [-2.85, 2.86, 28.23], [-0.43, 1.99, 28.48], [1.81, 5.19, 29.1], [-0.58, 4.42, 29.2], [-1.01, 4.34, 48.64], [-0.81, 6.49, 48.19], [-0.29, 3.62, 48.28], [-3.03, 6.36, 47.86], [-0.69, 6.37, 45.95], [-2.9, 6.23, 45.55], [0.04, 5.64, 45.5], [0.78, 4.9, 45.05], [-2.71, 6.0, 43.29], [0.98, 4.72, 42.79], [-1.96, 5.31, 42.79], [-1.21, 4.62, 42.3], [1.19, 4.45, 40.58], [-1.0, 4.35, 40.08], [-1.59, 7.29, 40.08], [-3.19, 4.25, 39.59], [-0.79, 4.08, 37.87], [-0.63, 6.33, 37.37], [-0.04, 3.4, 37.38], [-2.82, 6.23, 36.88], [-0.47, 6.21, 35.07], [-2.66, 6.02, 34.62], [0.29, 5.45, 34.7], [-1.36, 2.34, 34.19], [-2.53, 5.86, 32.2], [-1.27, 2.22, 31.85], [-1.8, 5.18, 31.81], [-0.94, 4.39, 31.44], [-4.54, 7.86, 48.64], [0.36, 0.62, 48.19], [-3.81, 7.14, 48.28], [2.85, 5.18, 47.86], [0.49, 0.49, 45.95], [2.98, 5.05, 45.55], [-8.19, 4.46, 45.5], [-2.75, 8.43, 45.05], [3.17, 4.82, 43.29], [-2.55, 8.25, 42.79], [3.92, 4.14, 42.79], [-4.73, 8.14, 42.3], [-2.34, 7.98, 40.58], [-4.53, 7.88, 40.08], [-0.41, 1.42, 40.08], [2.69, 3.07, 39.59], [-4.32, 7.61, 37.87], [-8.86, 5.16, 37.37], [-3.57, 6.92, 37.38], [3.06, 5.06, 36.88], [-8.61, 4.93, 35.06], [3.24, 4.85, 34.71], [-7.91, 4.22, 34.54], [-4.83, 5.88, 34.06], [3.34, 4.72, 32.47], [-4.82, 5.92, 31.79], [4.0, 4.09, 31.91], [-4.69, 8.1, 31.24], [-3.36, 1.99, 48.64], [-3.17, 4.14, 48.19], [2.06, 5.97, 48.28], [-5.38, 4.01, 47.86], [-3.04, 4.02, 45.95], [-5.25, 3.88, 45.55], [-2.31, 3.29, 45.5], [-1.57, 2.55, 45.05], [-5.06, 3.65, 43.29], [-1.37, 2.37, 42.79], [-4.31, 2.96, 42.79], [-3.56, 2.27, 42.3], [-1.16, 2.1, 40.58], [-3.35, 2.0, 40.08], [-3.94, 4.94, 40.08], [-0.84, 6.6, 39.59], [-3.14, 1.73, 37.87], [-2.98, 3.98, 37.37], [2.31, 5.75, 37.38], [-5.17, 3.88, 36.88], [-2.83, 3.82, 35.06], [-5.05, 3.71, 34.66], [-2.09, 3.06, 34.62], [1.03, 4.69, 34.33], [-4.99, 3.72, 31.29], [1.13, 4.6, 32.09], [-4.15, 2.84, 31.63], [-3.51, 2.15, 32.04], [-6.89, 5.51, 48.64], [2.71, 2.97, 48.19], [-6.16, 4.79, 48.28], [0.5, 2.83, 47.86], [2.84, 2.84, 45.95], [0.63, 2.7, 45.55], [-5.84, 6.81, 45.5], [-5.1, 6.07, 45.05], [0.82, 2.47, 43.29], [-4.9, 5.9, 42.79], [1.57, 1.79, 42.79], [-7.09, 5.79, 42.3], [-4.69, 5.63, 40.58], [-6.88, 5.53, 40.08], [1.94, 3.77, 40.08], [0.34, 0.72, 39.59], [-6.67, 5.26, 37.87], [-6.51, 7.51, 37.37], [-5.92, 4.57, 37.38], [0.7, 2.71, 36.88], [-6.3, 7.29, 35.07], [0.84, 2.48, 34.66], [-5.58, 6.6, 34.58], [-2.5, 8.18, 34.02], [0.86, 2.44, 32.41], [-2.47, 8.11, 31.7], [-7.74, 6.34, 32.15], [-6.98, 5.58, 31.98]], "relaxed_positions_A": [[-4.21, 6.71, 7.36], [-1.82, 7.5, 7.39], [-4.28, 9.04, 8.08], [-1.85, 5.18, 8.24], [-2.86, 7.62, 9.57], [-0.42, 6.64, 9.58], [-2.75, 5.13, 10.45], [-5.25, 4.15, 10.59], [-4.15, 6.49, 11.81], [-1.93, 7.47, 11.96], [-4.29, 8.99, 12.78], [-1.79, 5.27, 12.94], [-2.92, 7.62, 14.16], [-0.41, 6.64, 14.31], [-2.76, 5.11, 15.13], [-5.27, 4.14, 15.29], [-4.14, 6.49, 16.51], [-1.94, 7.46, 16.66], [-4.29, 8.99, 17.48], [-1.79, 5.27, 17.64], [-2.92, 7.62, 18.86], [-0.41, 6.64, 19.01], [-2.76, 5.11, 19.83], [-5.27, 4.14, 19.99], [-4.14, 6.49, 21.21], [-1.94, 7.46, 21.36], [-4.29, 8.99, 22.19], [-1.79, 5.27, 22.34], [-2.92, 7.62, 23.56], [-0.41, 6.64, 23.71], [-2.77, 5.11, 24.54], [-5.25, 4.13, 24.67], [-4.16, 6.49, 25.89], [-1.96, 7.5, 26.04], [-4.29, 9.01, 26.96], [-1.82, 5.28, 26.91], [-2.88, 7.53, 28.22], [-0.44, 6.67, 28.44], [-2.9, 5.15, 29.06], [-5.21, 4.34, 29.21], [0.49, 2.01, 7.36], [-6.52, 7.5, 7.39], [0.42, 4.34, 8.08], [-6.55, 5.18, 8.24], [1.84, 2.91, 9.57], [-5.13, 6.64, 9.58], [-7.45, 5.13, 10.45], [-5.25, 8.85, 10.59], [0.55, 1.79, 11.81], [-6.64, 7.47, 11.96], [0.41, 4.29, 12.78], [-6.49, 5.27, 12.94], [1.79, 2.92, 14.16], [-5.11, 6.64, 14.31], [-7.46, 5.11, 15.13], [4.14, 4.14, 15.29], [0.56, 1.79, 16.51], [2.76, 2.76, 16.66], [0.41, 4.29, 17.48], [-6.49, 5.27, 17.64], [1.79, 2.92, 18.86], [-5.11, 6.64, 19.01], [-7.46, 5.11, 19.83], [4.14, 4.14, 19.99], [0.56, 1.79, 21.21], [2.76, 2.76, 21.36], [0.41, 4.29, 22.19], [-6.49, 5.27, 22.34], [1.79, 2.92, 23.56], [-5.11, 6.64, 23.71], [-7.47, 5.11, 24.54], [-5.26, 8.84, 24.68], [0.55, 1.8, 25.89], [2.74, 2.81, 26.06], [0.41, 4.3, 26.97], [-6.52, 5.28, 26.92], [1.81, 2.83, 28.26], [-5.14, 6.65, 28.44], [-7.55, 5.14, 29.09], [4.23, 4.33, 29.25], [0.49, 6.71, 7.36], [-1.82, 2.8, 7.39], [-4.28, 4.34, 8.08], [2.85, 5.18, 8.24], [-2.86, 2.91, 9.57], [-0.42, 1.94, 9.58], [1.95, 5.13, 10.45], [-0.55, 4.15, 10.59], [0.55, 6.49, 11.81], [-1.93, 2.77, 11.96], [-4.29, 4.29, 12.78], [2.92, 5.27, 12.94], [-2.92, 2.92, 14.16], [-0.41, 1.94, 14.31], [1.94, 5.11, 15.13], [-0.56, 4.14, 15.29], [0.56, 6.49, 16.51], [-1.94, 2.76, 16.66], [-4.29, 4.29, 17.48], [2.92, 5.27, 17.64], [-2.92, 2.92, 18.86], [-0.41, 1.94, 19.01], [1.94, 5.11, 19.83], [-0.56, 4.14, 19.99], [0.56, 6.49, 21.21], [-1.94, 2.76, 21.36], [-4.29, 4.29, 22.19], [2.92, 5.27, 22.34], [-2.92, 2.92, 23.56], [-0.41, 1.94, 23.71], [1.94, 5.11, 24.55], [-0.55, 4.13, 24.68], [0.56, 6.49, 25.89], [-1.95, 2.79, 26.05], [-4.29, 4.29, 26.94], [2.89, 5.27, 26.96], [-2.88, 2.82, 28.24], [-0.45, 1.97, 28.51], [1.85, 5.12, 29.12], [-0.55, 4.38, 29.23], [-1.05, 4.36, 48.66], [-0.86, 6.51, 48.21], [-0.33, 3.63, 48.3], [-3.07, 6.37, 47.88], [-0.73, 6.38, 45.97], [-2.94, 6.24, 45.57], [-0.0, 5.65, 45.52], [0.74, 4.92, 45.07], [-2.75, 6.01, 43.31], [0.94, 4.74, 42.81], [-2.0, 5.33, 42.81], [-1.25, 4.64, 42.32], [1.15, 4.47, 40.6], [-1.04, 4.37, 40.1], [-1.63, 7.31, 40.11], [-3.23, 4.27, 39.61], [-0.83, 4.1, 37.89], [-0.67, 6.35, 37.4], [-0.09, 3.42, 37.4], [-2.86, 6.25, 36.9], [-0.48, 6.2, 35.13], [-2.66, 6.01, 34.63], [0.29, 5.44, 34.75], [-1.35, 2.36, 34.27], [-2.56, 5.89, 32.29], [-1.28, 2.26, 31.89], [-1.81, 5.21, 31.9], [-0.97, 4.44, 31.55], [-4.58, 7.88, 48.66], [0.32, 0.63, 48.21], [-3.85, 7.16, 48.3], [2.8, 5.2, 47.88], [0.44, 0.51, 45.97], [2.94, 5.07, 45.57], [-8.23, 4.48, 45.52], [-2.79, 8.44, 45.07], [3.13, 4.84, 43.31], [-2.59, 8.26, 42.81], [3.88, 4.15, 42.81], [-4.78, 8.16, 42.32], [-2.38, 8.0, 40.6], [-4.57, 7.9, 40.1], [-0.46, 1.43, 40.11], [2.65, 3.09, 39.61], [-4.36, 7.63, 37.89], [-8.9, 5.18, 37.4], [-3.61, 6.94, 37.4], [3.01, 5.07, 36.9], [-8.63, 4.94, 35.12], [3.24, 4.85, 34.73], [-7.91, 4.22, 34.6], [-4.84, 5.87, 34.14], [3.31, 4.8, 32.54], [-4.85, 5.94, 31.86], [3.96, 4.14, 31.99], [-4.74, 8.13, 31.35], [-3.4, 2.01, 48.66], [-3.21, 4.16, 48.21], [2.02, 5.98, 48.3], [-5.42, 4.02, 47.88], [-3.08, 4.03, 45.97], [-5.29, 3.89, 45.57], [-2.35, 3.3, 45.52], [-1.61, 2.57, 45.07], [-5.1, 3.66, 43.31], [-1.41, 2.39, 42.81], [-4.35, 2.98, 42.81], [-3.6, 2.29, 42.32], [-1.2, 2.12, 40.6], [-3.39, 2.02, 40.1], [-3.98, 4.96, 40.11], [-0.88, 6.62, 39.61], [-3.18, 1.75, 37.89], [-3.02, 4.0, 37.4], [2.26, 5.77, 37.4], [-5.21, 3.9, 36.9], [-2.85, 3.83, 35.13], [-5.03, 3.69, 34.64], [-2.08, 3.06, 34.68], [1.03, 4.69, 34.38], [-5.03, 3.74, 31.4], [1.13, 4.64, 32.12], [-4.17, 2.87, 31.77], [-3.52, 2.2, 32.21], [-6.93, 5.53, 48.66], [2.67, 2.98, 48.21], [-6.21, 4.81, 48.3], [0.45, 2.85, 47.88], [2.79, 2.86, 45.97], [0.58, 2.72, 45.57], [-5.88, 6.83, 45.52], [-5.14, 6.09, 45.07], [0.78, 2.49, 43.31], [-4.94, 5.91, 42.81], [1.53, 1.8, 42.81], [-7.13, 5.81, 42.32], [-4.73, 5.64, 40.6], [-6.92, 5.54, 40.1], [1.9, 3.78, 40.11], [0.29, 0.74, 39.61], [-6.71, 5.28, 37.89], [-6.55, 7.53, 37.4], [-5.96, 4.59, 37.4], [0.66, 2.72, 36.9], [-6.3, 7.31, 35.12], [0.87, 2.47, 34.67], [-5.59, 6.59, 34.63], [-2.51, 8.18, 34.1], [0.85, 2.49, 32.43], [-2.51, 8.13, 31.75], [-7.74, 6.35, 32.24], [-6.99, 5.58, 32.17]], "largest_force_eV_per_A": 0.051}, "notes_on_the_results": {"warnings": ["Alone, the slab of RuSi has states deep in its gap, as a face that isn't fully reconstructed does. Its bare levels, the dipole and the work may therefore be far from a real surface's, and so may the line-up where the crystals hardly bond.", "The joined cell has next to no gap in r²SCAN, so the offsets depend on how the states there are filled."]}, "run_times": ["structure search with the learned potential PET-MAD and D3 (232 atoms): 640 s on 16 vCPUs (Intel Xeon).", "r²SCAN+rVV10 potentials and edges of a bulk crystal in our DFT code, 2 runs (4 to 8 atoms): 4 to 6 s each on 16 vCPUs (AMD EPYC).", "HSE06 band edges of a bulk crystal in our DFT code, 2 runs (4 to 8 atoms): 9 s each on 16 vCPUs (AMD EPYC, Intel Xeon).", "r²SCAN+rVV10 relaxation of a slab in our DFT code, 3 runs (112 to 232 atoms): 100 to 1,043 s each on 16 vCPUs (AMD EPYC, Intel Xeon).", "r²SCAN+rVV10 single point of a slab in our DFT code, 3 runs (112 to 232 atoms): 30 to 323 s each on 16 vCPUs (AMD EPYC)."]}